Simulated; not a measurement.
{"material": "P-3m1 Er₂O₂Se(01-11) on P4/nmm LaCuOSe(101)", "family": "junctions of semiconductors and insulators", "design": {"substrate": "LaCuOSe", "film": "Er2O2Se", "fit": 1}, "method": "One abrupt interface between two stoichiometric slabs in vacuum, at 0 K, with the film strained to the substrate. Indices are on the axes of each space group's standard setting. Each crystal was relaxed beforehand in r²SCAN+rVV10 in VASP. The learned potential PET-MAD ranked its faces and endings, and with D3 chose the arrangement, and but for magnetic metals and some other magnets set the film's thinning and inner displacements and each slab's far face, which DFT holds as they are. r²SCAN+rVV10 in our DFT code (PAW, 480 eV, dipole correction) relaxed up to 6 Å on each side of the interface, and the same atoms of each slab alone, for up to three pairs of endings. The values are those of the pair with the highest work of separation less the cost of its two cuts, which is the potential's less what the bare slabs gain in DFT. Band edges are those of the unstrained bulk crystals in HSE06, plus any spin–orbit shift from r²SCAN in VASP, lined up by the atoms' potentials in each slab's middle, and followed to the interface along any field there.", "check_against_measurements": {"summary": "The valence offsets were compared with published measurements on 103 pairs, whatever face was measured, and the conduction offsets on 40, many of them derived from measured gaps. They were 0.91 and 0.93 eV off (root mean square). Half of the valence offsets were within 0.38 eV, but 19 missed by over 1 eV, and the worst by 3.9 eV. Sorted afterwards, those with a face that is said to be made neutral by a partly filled plane, or with a warning of a field, did no better than predicting no change, and those with a gap of over 6 eV were about 1.2 eV off. The work and the dipole are unchecked. About a fifth of the library was added after this comparison: most of its magnets, ordered alloys and semimetals, every crystal of over 24 atoms, and those with Pr, Nd or a noble gas.", "properties": {"valence offset": {"bar": "missed, with a mean error in a change of 0.92 eV, against a bar of 0.35 and 1.76 for predicting no change", "least_change_taken_as_resolved": "0.95 eV"}, "conduction offset": {"bar": "missed, with a mean error in a change of 0.70 eV, against a bar of 0.35 and 1.42 for predicting no change", "least_change_taken_as_resolved": "0.95 eV"}}}, "known_limit": "Where our DFT code holds a lanthanide's 4f shell in the core, it uses pslibrary's PAW files with an added f projector. That projector was set by agreement with VASP, so a repeat in VASP isn't wholly independent.", "warnings": ["The 4f electrons of Er are held in the core, as for a trivalent atom, by pslibrary's PAW files with an added f projector that was set by agreement with VASP.", "Nothing tests how far the two crystals would react in time, or whether this interface could be grown. Other faces, endings or oxygen contents can give very different values."], "caution": "Some of these results are doubtful; see the notes after them.", "substrate": {"formula": "LaCuOSe", "space_group": "P4/nmm", "lattice_lengths_A": [4.043, 4.043, 8.748], "face": "(101)", "cells_in_the_ending": 1, "outer_planes_before_relaxing": "Se, CuO at 0.6 Å, La at 1.1 Å, La at 1.9 Å", "on_the_relaxed_bare_face": "each element's outermost atom lies at a depth of 0.0 Å for Se, 0.6 Å for O, 1.0 Å for La and 1.0 Å for Cu", "hse06_gap_eV": 2.62, "r2scan_rvv10_gap_without_spin_orbit_coupling_eV": 1.82, "spin_orbit_coupling_included": true, "bare_ionisation_energy_eV": 5.06, "bare_electron_affinity_eV": 2.43}, "film": {"formula": "Er2O2Se", "space_group": "P-3m1", "lattice_lengths_A": [3.767, 3.767, 6.712], "face": "(01-11)", "cells_in_the_ending": 1, "outer_planes_before_relaxing": "O, Er₂Se at 0.9 Å, O at 1.7 Å, O at 2.9 Å", "on_the_relaxed_bare_face": "each element's outermost atom lies at a depth of 0.0 Å for O, 0.4 Å for Se and 0.5 Å for Er", "note": "The lattice lengths are the unstrained crystal's, and the bare levels the strained film's.", "hse06_gap_eV": 2.97, "r2scan_rvv10_gap_without_spin_orbit_coupling_eV": 2.5, "spin_orbit_coupling_included": true, "bare_ionisation_energy_eV": 5.21, "bare_electron_affinity_eV": 2.23}, "fit": "4 cells of Er₂O₂Se(01-11) on 3 of LaCuOSe(101), with [10-1-1] along [10-1], in 116.9 Å² and 260 atoms; the film is strained by +3.5% and +0.4% in the plane and −1.4% along its normal", "values": {"valence_offset_eV": -0.14, "conduction_offset_eV": 0.21, "work_of_separation_J_per_m2": 0.72, "shortest_distance_across_A": 2.37, "interface_dipole_eV": 0.02, "alignment": "between types I and II, as the two valence edges are nearly level"}, "standard_errors": {}, "definitions": {"valence_offset_eV": "The film's valence edge less the substrate's.", "conduction_offset_eV": "The film's conduction edge less the substrate's.", "work_of_separation_J_per_m2": "The energy to part the interface into two relaxed slabs, with the film still strained.", "shortest_distance_across_A": "The shortest distance between an atom of the substrate and one of the film.", "interface_dipole_eV": "How far joining raises the film's levels against the substrate's, from where a common vacuum level puts them."}, "search": ["the learned potential PET-MAD, with D3's dispersion, relaxed 32 placings of 2 pairs of endings, and has a work of separation of 0.73 J/m² for this one", "LaCuOSe ends, before relaxing and in one cell of its face, in Se, CuO at 0.6 Å, La at 1.1 Å, La at 1.9 Å", "Er₂O₂Se ends, before relaxing and in one cell of its face, in O, Er₂Se at 0.9 Å, O at 1.7 Å, O at 2.9 Å", "the potential has no spin, and was given Y in place of Er"], "other_endings": ["in the same DFT with LaCuOSe ending in La, CuO at 0.5 Å, Se at 1.1 Å, Se at 1.7 Å, which ranks 0.14 J/m² behind: valence offset −1.00 eV, conduction offset −0.65 eV, dipole +0.92 eV and work of separation 0.58 J/m², with a bare ionisation energy of 3.29 eV for LaCuOSe and Er–O nearest across (its joined cell's furthest atom, of O, moved 1.10 Å)"], "bonding": "shortest distance across 2.37 Å (Er–O, the film's atom first); contacts within 1.17 times their covalent radii and 0.7 Å of both atoms' shortest: Er–O 1.7 per nm² at 2.37–2.38 Å, O–La 0.9 per nm² at 2.41 Å, Se–Cu 1.7 per nm² at 2.46–2.50 Å, Er–Se 5.1 per nm² at 2.81–3.30 Å, Er–Cu 3.4 per nm² at 2.98–3.59 Å, Se–La 1.7 per nm² at 3.13–3.50 Å, Er–La 0.9 per nm² at 4.32 Å", "structure": {"cell_A": [[0.0, 9.637, 0.0], [-12.128, 0.0, 0.0], [0.0, 0.0, 51.2]], "symbols": "Se Cu O La La Cu O Se Se Cu O La La Cu O Se Se Cu O La La Cu O Se Se Cu O La La Cu O Se Se Cu O La La Cu O Se Se Cu O La La Cu O Se Se Cu O La La Cu O Se Se Cu O La La Cu O Se Se Cu O La La Cu O Se Se Cu O La La Cu O Se Se Cu O La La Cu O Se Se Cu O La La Cu O Se Se Cu O La La Cu O Se Se Cu O La La Cu O Se Se Cu O La La Cu O Se O Er Se Er O O Er Se Er O O Er Se Er O O Er Se Er O O Er Se Er O O Er Se Er O O Er Se Er O O Er Se Er O O Er Se Er O O Er Se Er O O Er Se Er O O Er Se Er O O Er Se Er O O Er Se Er O O Er Se Er O O Er Se Er O O Er Se Er O O Er Se Er O O Er Se Er O O Er Se Er O O Er Se Er O O Er Se Er O O Er Se Er O O Er Se Er O O Er Se Er O O Er Se Er O O Er Se Er O O Er Se Er O", "substrate_atoms": 120, "positions_from_the_learned_potential_A": [[-8.08, 3.3, 6.51], [-6.06, 2.53, 7.45], [-8.09, 6.85, 7.12], [-6.07, 5.77, 7.55], [-8.09, 8.78, 8.42], [-8.08, 2.94, 8.99], [-6.06, 7.72, 8.89], [-6.06, 1.47, 9.61], [-8.08, 5.09, 10.15], [-6.07, 3.71, 10.74], [-8.09, 8.5, 10.74], [-6.06, 7.4, 11.29], [-8.09, 0.85, 12.07], [-8.09, 4.55, 12.59], [-6.06, 9.37, 12.59], [-6.06, 3.22, 13.21], [-8.09, 6.73, 13.81], [-6.06, 5.4, 14.42], [-8.09, 0.58, 14.42], [-6.06, 9.09, 14.94], [-8.09, 2.55, 15.74], [-8.09, 6.25, 16.26], [-6.06, 1.43, 16.26], [-6.06, 4.91, 16.88], [-8.09, 8.43, 17.48], [-6.06, 7.09, 18.09], [-8.09, 2.27, 18.09], [-6.06, 1.15, 18.61], [-8.12, 4.18, 19.48], [-8.0, 7.94, 19.89], [-6.08, 3.14, 20.01], [-6.07, 6.64, 20.68], [-8.05, 0.54, 21.03], [-6.09, 8.9, 21.8], [-8.17, 3.91, 21.93], [-6.1, 3.03, 22.42], [-8.28, 5.91, 23.2], [-8.03, 9.48, 24.53], [-6.16, 5.25, 23.77], [-5.74, 0.5, 23.99], [-4.04, 3.3, 6.51], [-2.02, 2.53, 7.45], [-4.04, 6.85, 7.12], [-2.03, 5.77, 7.55], [-4.04, 8.78, 8.42], [-4.04, 2.94, 8.99], [-2.02, 7.72, 8.89], [-2.02, 1.47, 9.61], [-4.04, 5.09, 10.15], [-2.02, 3.71, 10.74], [-4.04, 8.5, 10.74], [-2.02, 7.4, 11.29], [-4.04, 0.85, 12.07], [-4.04, 4.55, 12.59], [-2.02, 9.37, 12.59], [-2.02, 3.22, 13.21], [-4.04, 6.73, 13.81], [-2.02, 5.4, 14.42], [-4.04, 0.58, 14.42], [-2.02, 9.09, 14.94], [-4.04, 2.55, 15.74], [-4.04, 6.25, 16.26], [-2.02, 1.43, 16.26], [-2.02, 4.91, 16.88], [-4.04, 8.43, 17.48], [-2.02, 7.09, 18.09], [-4.04, 2.27, 18.09], [-2.02, 1.15, 18.61], [-4.07, 4.21, 19.45], [-4.06, 7.84, 19.89], [-2.05, 3.12, 20.01], [-2.0, 6.48, 20.5], [-3.94, 0.47, 20.98], [-1.97, 8.69, 21.44], [-4.11, 3.95, 21.87], [-2.08, 2.78, 22.33], [-4.0, 5.96, 23.15], [-3.76, 9.18, 23.21], [-2.08, 4.78, 23.41], [-1.82, 8.18, 24.08], [-12.12, 3.3, 6.51], [-10.1, 2.53, 7.45], [-0.0, 6.85, 7.12], [-10.11, 5.77, 7.55], [-0.0, 8.78, 8.42], [-12.12, 2.94, 8.99], [-10.11, 7.72, 8.89], [-10.1, 1.47, 9.61], [-12.13, 5.09, 10.15], [-10.11, 3.71, 10.74], [-0.0, 8.5, 10.74], [-10.11, 7.4, 11.29], [0.0, 0.85, 12.07], [0.0, 4.55, 12.59], [-10.11, 9.37, 12.59], [-10.11, 3.22, 13.21], [0.0, 6.73, 13.81], [-10.11, 5.4, 14.42], [0.0, 0.58, 14.42], [-10.11, 9.09, 14.94], [0.0, 2.55, 15.74], [0.0, 6.25, 16.26], [-10.11, 1.43, 16.26], [-10.11, 4.91, 16.88], [0.0, 8.43, 17.48], [-10.11, 7.09, 18.09], [0.0, 2.27, 18.09], [-10.11, 1.15, 18.61], [-12.11, 4.17, 19.47], [-12.1, 7.86, 19.89], [-10.1, 3.07, 20.01], [-10.14, 6.46, 20.49], [-0.0, 0.53, 20.97], [-10.01, 8.78, 21.28], [-12.11, 3.75, 21.89], [-10.08, 2.65, 22.43], [-0.02, 5.63, 23.17], [-12.09, 9.09, 23.03], [-10.2, 4.52, 23.89], [-10.0, 8.24, 23.65], [-8.68, 5.96, 44.69], [-10.78, 6.4, 44.13], [-10.68, 3.28, 44.25], [-7.46, 7.52, 43.77], [-9.56, 7.99, 43.05], [-11.1, 5.93, 41.95], [-10.19, 3.95, 41.24], [-6.98, 8.18, 41.04], [-9.86, 7.55, 40.9], [-8.95, 5.56, 40.22], [-10.45, 3.59, 38.94], [-0.44, 4.04, 38.24], [-9.36, 8.22, 38.12], [-9.18, 5.18, 37.99], [-11.31, 5.63, 37.29], [-0.71, 3.64, 36.05], [-8.89, 8.91, 35.35], [-8.71, 5.87, 35.22], [-11.57, 5.23, 35.1], [-10.66, 3.27, 34.4], [-9.16, 8.51, 33.15], [-8.25, 6.55, 32.45], [-11.1, 5.92, 32.33], [-10.92, 2.88, 32.2], [-6.98, 8.15, 31.5], [-8.48, 6.13, 30.22], [-10.57, 6.55, 29.52], [-10.43, 3.52, 29.3], [-7.22, 7.74, 29.25], [-9.35, 8.23, 28.6], [-10.78, 6.08, 27.32], [-9.88, 4.28, 26.3], [-9.62, 1.43, 25.63], [-9.59, 7.75, 26.43], [-8.54, 5.88, 25.57], [-11.71, 8.37, 44.69], [-1.69, 8.81, 44.13], [-1.59, 5.69, 44.25], [-10.49, 0.29, 43.77], [-0.46, 0.76, 43.05], [-2.0, 8.34, 41.95], [-1.09, 6.36, 41.24], [-10.01, 0.95, 41.04], [-0.76, 0.32, 40.9], [-11.98, 7.97, 40.22], [-1.35, 6.0, 38.94], [-3.47, 6.45, 38.24], [-0.27, 1.0, 38.12], [-0.08, 7.59, 37.99], [-2.21, 8.04, 37.29], [-3.74, 6.05, 36.05], [-11.92, 1.68, 35.35], [-11.75, 8.28, 35.22], [-2.47, 7.64, 35.1], [-1.56, 5.68, 34.4], [-0.06, 1.29, 33.15], [-11.28, 8.96, 32.45], [-2.0, 8.33, 32.33], [-1.82, 5.29, 32.2], [-10.01, 0.92, 31.5], [-11.54, 8.58, 30.23], [-1.53, 9.05, 29.54], [-1.33, 6.0, 29.4], [-10.29, 0.54, 29.28], [-0.24, 1.04, 28.49], [-1.91, 8.7, 27.4], [-0.84, 6.79, 26.78], [-0.64, 3.74, 26.1], [-0.58, 0.63, 26.33], [-11.63, 8.42, 26.39], [-2.61, 1.14, 44.69], [-4.72, 1.58, 44.13], [-4.62, 8.1, 44.25], [-1.4, 2.7, 43.77], [-3.49, 3.17, 43.05], [-5.03, 1.12, 41.95], [-4.13, 8.77, 41.24], [-0.92, 3.36, 41.04], [-3.79, 2.73, 40.9], [-2.88, 0.74, 40.22], [-4.38, 8.41, 38.94], [-6.51, 8.86, 38.24], [-3.3, 3.4, 38.12], [-3.12, 0.36, 37.99], [-5.24, 0.81, 37.29], [-6.77, 8.46, 36.05], [-2.83, 4.09, 35.35], [-2.65, 1.05, 35.22], [-5.5, 0.42, 35.1], [-4.6, 8.09, 34.4], [-3.09, 3.7, 33.15], [-2.18, 1.74, 32.45], [-5.04, 1.1, 32.33], [-4.86, 7.7, 32.2], [-0.92, 3.33, 31.5], [-2.4, 1.37, 30.23], [-4.53, 1.78, 29.56], [-4.39, 8.37, 29.37], [-1.14, 3.0, 29.23], [-3.26, 3.42, 28.55], [-4.79, 1.37, 27.41], [-3.89, 9.17, 26.51], [-3.69, 6.06, 26.28], [-3.55, 3.01, 26.39], [-2.63, 1.17, 25.74], [-5.64, 3.55, 44.69], [-7.75, 3.99, 44.13], [-7.65, 0.87, 44.25], [-4.43, 5.11, 43.77], [-6.53, 5.58, 43.05], [-8.07, 3.53, 41.95], [-7.16, 1.55, 41.24], [-3.95, 5.77, 41.04], [-6.83, 5.14, 40.9], [-5.92, 3.15, 40.22], [-7.42, 1.18, 38.94], [-9.54, 1.63, 38.24], [-6.33, 5.81, 38.12], [-6.15, 2.77, 37.99], [-8.27, 3.22, 37.29], [-9.8, 1.23, 36.05], [-5.86, 6.5, 35.35], [-5.68, 3.46, 35.22], [-8.53, 2.82, 35.1], [-7.63, 0.86, 34.4], [-6.12, 6.1, 33.15], [-5.21, 4.14, 32.45], [-8.07, 3.51, 32.33], [-7.89, 0.47, 32.2], [-3.95, 5.74, 31.5], [-5.45, 3.75, 30.23], [-7.57, 4.17, 29.46], [-7.44, 1.15, 29.34], [-4.23, 5.38, 29.25], [-6.3, 5.77, 28.51], [-7.81, 3.77, 27.24], [-6.84, 1.82, 26.59], [-6.78, 8.34, 26.45], [-6.48, 5.3, 26.2], [-5.58, 3.33, 25.67]], "relaxed_positions_A": [[-8.08, 3.3, 6.51], [-6.06, 2.53, 7.45], [-8.09, 6.85, 7.12], [-6.07, 5.77, 7.55], [-8.09, 8.78, 8.42], [-8.08, 2.94, 8.99], [-6.06, 7.72, 8.89], [-6.06, 1.47, 9.61], [-8.08, 5.09, 10.15], [-6.07, 3.71, 10.74], [-8.09, 8.5, 10.74], [-6.06, 7.4, 11.29], [-8.09, 0.85, 12.07], [-8.09, 4.55, 12.59], [-6.06, 9.37, 12.59], [-6.06, 3.22, 13.21], [-8.09, 6.73, 13.81], [-6.06, 5.4, 14.42], [-8.09, 0.58, 14.42], [-6.06, 9.09, 14.94], [-8.09, 2.55, 15.74], [-8.09, 6.25, 16.26], [-6.06, 1.43, 16.26], [-6.06, 4.91, 16.88], [-8.09, 8.43, 17.48], [-6.06, 7.09, 18.09], [-8.09, 2.27, 18.09], [-6.06, 1.15, 18.61], [-8.12, 4.2, 19.47], [-8.07, 7.9, 19.88], [-6.08, 3.14, 20.01], [-6.07, 6.67, 20.68], [-8.06, 0.5, 21.05], [-6.05, 8.9, 21.82], [-8.16, 3.92, 21.94], [-6.1, 2.99, 22.41], [-8.26, 5.93, 23.21], [-8.03, 9.49, 24.61], [-6.16, 5.24, 23.83], [-5.7, 0.49, 24.0], [-4.04, 3.3, 6.51], [-2.02, 2.53, 7.45], [-4.04, 6.85, 7.12], [-2.03, 5.77, 7.55], [-4.04, 8.78, 8.42], [-4.04, 2.94, 8.99], [-2.02, 7.72, 8.89], [-2.02, 1.47, 9.61], [-4.04, 5.09, 10.15], [-2.02, 3.71, 10.74], [-4.04, 8.5, 10.74], [-2.02, 7.4, 11.29], [-4.04, 0.85, 12.07], [-4.04, 4.55, 12.59], [-2.02, 9.37, 12.59], [-2.02, 3.22, 13.21], [-4.04, 6.73, 13.81], [-2.02, 5.4, 14.42], [-4.04, 0.58, 14.42], [-2.02, 9.09, 14.94], [-4.04, 2.55, 15.74], [-4.04, 6.25, 16.26], [-2.02, 1.43, 16.26], [-2.02, 4.91, 16.88], [-4.04, 8.43, 17.48], [-2.02, 7.09, 18.09], [-4.04, 2.27, 18.09], [-2.02, 1.15, 18.61], [-4.08, 4.24, 19.44], [-4.03, 7.84, 19.87], [-2.05, 3.13, 20.0], [-2.0, 6.48, 20.52], [-3.94, 0.47, 20.98], [-1.98, 8.68, 21.47], [-4.12, 3.96, 21.88], [-2.09, 2.79, 22.31], [-4.01, 5.95, 23.18], [-3.71, 9.2, 23.23], [-2.11, 4.75, 23.46], [-1.8, 8.17, 24.13], [-12.12, 3.3, 6.51], [-10.1, 2.53, 7.45], [-0.0, 6.85, 7.12], [-10.11, 5.77, 7.55], [-0.0, 8.78, 8.42], [-12.12, 2.94, 8.99], [-10.11, 7.72, 8.89], [-10.1, 1.47, 9.61], [-12.13, 5.09, 10.15], [-10.11, 3.71, 10.74], [-0.0, 8.5, 10.74], [-10.11, 7.4, 11.29], [0.0, 0.85, 12.07], [0.0, 4.55, 12.59], [-10.11, 9.37, 12.59], [-10.11, 3.22, 13.21], [0.0, 6.73, 13.81], [-10.11, 5.4, 14.42], [0.0, 0.58, 14.42], [-10.11, 9.09, 14.94], [0.0, 2.55, 15.74], [0.0, 6.25, 16.26], [-10.11, 1.43, 16.26], [-10.11, 4.91, 16.88], [0.0, 8.43, 17.48], [-10.11, 7.09, 18.09], [0.0, 2.27, 18.09], [-10.11, 1.15, 18.61], [-12.11, 4.19, 19.46], [-12.11, 7.9, 19.91], [-10.1, 3.08, 20.01], [-10.15, 6.46, 20.51], [-0.0, 0.56, 20.99], [-10.02, 8.74, 21.32], [-12.11, 3.76, 21.9], [-10.08, 2.67, 22.43], [-0.02, 5.61, 23.23], [-12.1, 9.06, 23.01], [-10.19, 4.52, 23.93], [-10.04, 8.23, 23.71], [-8.66, 5.94, 44.55], [-10.77, 6.38, 43.99], [-10.67, 3.26, 44.11], [-7.45, 7.5, 43.63], [-9.55, 7.97, 42.91], [-11.09, 5.92, 41.8], [-10.18, 3.94, 41.1], [-6.97, 8.17, 40.89], [-9.85, 7.53, 40.75], [-8.93, 5.55, 40.08], [-10.44, 3.57, 38.8], [-0.43, 4.02, 38.1], [-9.35, 8.21, 37.97], [-9.17, 5.16, 37.85], [-11.29, 5.61, 37.15], [-0.69, 3.63, 35.9], [-8.88, 8.89, 35.2], [-8.7, 5.85, 35.08], [-11.55, 5.22, 34.95], [-10.65, 3.26, 34.25], [-9.14, 8.5, 33.01], [-8.23, 6.54, 32.31], [-11.09, 5.9, 32.18], [-10.91, 2.86, 32.06], [-6.97, 8.13, 31.36], [-8.47, 6.11, 30.12], [-10.55, 6.55, 29.44], [-10.42, 3.5, 29.21], [-7.21, 7.71, 29.17], [-9.32, 8.21, 28.57], [-10.76, 6.07, 27.27], [-9.84, 4.28, 26.27], [-9.6, 1.46, 25.6], [-9.58, 7.71, 26.44], [-8.52, 5.87, 25.6], [-11.69, 8.35, 44.55], [-1.68, 8.79, 43.99], [-1.57, 5.67, 44.11], [-10.48, 0.28, 43.63], [-0.45, 0.74, 42.91], [-1.99, 8.33, 41.8], [-1.08, 6.35, 41.1], [-10.0, 0.94, 40.89], [-0.75, 0.3, 40.75], [-11.97, 7.96, 40.08], [-1.34, 5.98, 38.8], [-3.46, 6.43, 38.1], [-0.25, 0.98, 37.97], [-0.07, 7.57, 37.85], [-2.2, 8.02, 37.15], [-3.73, 6.04, 35.9], [-11.91, 1.67, 35.2], [-11.73, 8.26, 35.08], [-2.46, 7.63, 34.95], [-1.55, 5.67, 34.25], [-0.05, 1.27, 33.01], [-11.26, 8.95, 32.31], [-1.99, 8.31, 32.18], [-1.81, 5.27, 32.06], [-10.0, 0.9, 31.36], [-11.53, 8.57, 30.13], [-1.51, 9.06, 29.46], [-1.32, 5.99, 29.31], [-10.29, 0.5, 29.18], [-0.24, 1.04, 28.46], [-1.9, 8.71, 27.36], [-0.82, 6.82, 26.77], [-0.61, 3.72, 26.11], [-0.58, 0.62, 26.34], [-11.59, 8.44, 26.51], [-2.6, 1.12, 44.55], [-4.71, 1.57, 43.99], [-4.6, 8.08, 44.11], [-1.38, 2.68, 43.63], [-3.48, 3.15, 42.91], [-5.02, 1.1, 41.8], [-4.11, 8.76, 41.1], [-0.9, 3.35, 40.89], [-3.78, 2.71, 40.75], [-2.87, 0.73, 40.08], [-4.37, 8.39, 38.8], [-6.49, 8.84, 38.1], [-3.28, 3.39, 37.97], [-3.1, 0.35, 37.85], [-5.23, 0.8, 37.15], [-6.76, 8.45, 35.9], [-2.82, 4.08, 35.2], [-2.64, 1.03, 35.08], [-5.49, 0.4, 34.95], [-4.58, 8.08, 34.25], [-3.08, 3.68, 33.01], [-2.17, 1.72, 32.31], [-5.02, 1.09, 32.18], [-4.84, 7.68, 32.06], [-0.9, 3.31, 31.36], [-2.4, 1.36, 30.13], [-4.51, 1.78, 29.47], [-4.38, 8.36, 29.28], [-1.14, 2.98, 29.15], [-3.25, 3.41, 28.51], [-4.76, 1.37, 27.36], [-3.87, 9.19, 26.48], [-3.67, 6.05, 26.29], [-3.53, 3.0, 26.37], [-2.61, 1.18, 25.75], [-5.63, 3.53, 44.55], [-7.74, 3.98, 43.99], [-7.64, 0.85, 44.11], [-4.42, 5.09, 43.63], [-6.51, 5.56, 42.91], [-8.05, 3.51, 41.8], [-7.14, 1.53, 41.1], [-3.94, 5.76, 40.89], [-6.81, 5.12, 40.75], [-5.9, 3.14, 40.08], [-7.4, 1.16, 38.8], [-9.53, 1.61, 38.1], [-6.32, 5.8, 37.97], [-6.14, 2.76, 37.85], [-8.26, 3.2, 37.15], [-9.79, 1.22, 35.9], [-5.85, 6.48, 35.2], [-5.67, 3.44, 35.08], [-8.52, 2.81, 34.95], [-7.61, 0.85, 34.25], [-6.11, 6.09, 33.01], [-5.2, 4.13, 32.31], [-8.05, 3.5, 32.18], [-7.87, 0.45, 32.06], [-3.94, 5.72, 31.36], [-5.44, 3.73, 30.13], [-7.55, 4.16, 29.37], [-7.43, 1.14, 29.26], [-4.23, 5.36, 29.16], [-6.29, 5.75, 28.47], [-7.79, 3.76, 27.2], [-6.8, 1.83, 26.57], [-6.76, 8.31, 26.41], [-6.47, 5.28, 26.19], [-5.55, 3.33, 25.7]], "largest_force_eV_per_A": 0.061}, "notes_on_the_results": {"warnings": ["The joined cell has rearranged, moving an atom of Se in LaCuOSe by 1.9 Å, and another search could end elsewhere.", "The crystals have begun to react or mix, and the values include that. These atoms have lost at least half of their shortest bonds to their own crystal, and are bonded to the other: 1 Cu of LaCuOSe (from Cu to Se)."]}, "run_times": ["structure search with the learned potential PET-MAD and D3 (260 atoms): 494 s on 16 vCPUs (Intel Xeon).", "r²SCAN+rVV10 potentials and edges of a bulk crystal in our DFT code, 2 runs (5 to 8 atoms): 4 to 5 s each on 16 vCPUs (AMD EPYC).", "HSE06 band edges of a bulk crystal in our DFT code (8 atoms): 14 s on 16 vCPUs (Intel Xeon).", "HSE06 band edges of a bulk crystal in our DFT code (5 atoms): 28 s on 16 vCPUs (AMD EPYC).", "r²SCAN+rVV10 relaxation of a slab in our DFT code, 5 runs (120 to 260 atoms): 214 to 3,148 s each on 16 vCPUs (Intel Xeon).", "r²SCAN+rVV10 single point of a slab in our DFT code, 5 runs (120 to 260 atoms): 118 to 473 s each on 16 vCPUs (AMD EPYC, Intel Xeon)."]}